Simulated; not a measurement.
{"material": "R-3c NdAlO₃(01-12) on R-3m Bi₂GeTe₄(0001)", "family": "junctions of semiconductors and insulators", "design": {"substrate": "Bi2GeTe4", "film": "NdAlO3", "fit": 1}, "method": "One abrupt interface between two stoichiometric slabs in vacuum, at 0 K, with the film strained to the substrate. Indices are on the axes of each space group's standard setting. Each crystal was relaxed beforehand in r²SCAN+rVV10 in VASP. The learned potential PET-MAD ranked its faces and endings, and with D3 chose the arrangement, and but for magnetic metals and some other magnets set the film's thinning and inner displacements and each slab's far face, which DFT holds as they are. r²SCAN+rVV10 in our DFT code (PAW, 480 eV, dipole correction) relaxed up to 6 Å on each side of the interface, and the same atoms of each slab alone, for up to three pairs of endings. The values are those of the pair with the highest work of separation less the cost of its two cuts, which is the potential's less what the bare slabs gain in DFT. Band edges are those of the unstrained bulk crystals in HSE06, plus any spin–orbit shift, lined up by the atoms' potentials in each slab's middle, and followed to the interface along any field there. The spin–orbit shifts of Bi₂GeTe₄ are HSE06's own, on that build. They're how far the whole zone's edges move, against the mean potential, when the coupling is turned on. The spin–orbit shifts of NdAlO₃ are from r²SCAN in VASP.", "check_against_measurements": {"summary": "The valence offsets were compared with published measurements on 103 pairs, whatever face was measured, and the conduction offsets on 40, many of them derived from measured gaps. They were 0.91 and 0.93 eV off (root mean square). Half of the valence offsets were within 0.38 eV, but 19 missed by over 1 eV, and the worst by 3.9 eV. Sorted afterwards, those with a face that is said to be made neutral by a partly filled plane, or with a warning of a field, did no better than predicting no change, and those with a gap of over 6 eV were about 1.2 eV off. The work and the dipole are unchecked. About a fifth of the library was added after this comparison: most of its magnets, ordered alloys and semimetals, every crystal of over 24 atoms, and those with Pr, Nd or a noble gas.", "properties": {"valence offset": {"bar": "missed, with a mean error in a change of 0.92 eV, against a bar of 0.35 and 1.76 for predicting no change", "least_change_taken_as_resolved": "0.95 eV"}, "conduction offset": {"bar": "missed, with a mean error in a change of 0.70 eV, against a bar of 0.35 and 1.42 for predicting no change", "least_change_taken_as_resolved": "0.95 eV"}}}, "known_limit": "Our DFT code often warns that a k-mesh, which is shifted off Γ, lacks the crystal's symmetry. For 107 bulk crystals with that warning, the HSE06 gaps were within 0.1 eV of VASP's. Its effect on the slabs is untested.", "warnings": ["The 4f electrons of Nd are held in the core, as for a trivalent atom, by pslibrary's PAW files with an added f projector that was set by agreement with VASP.", "In real NdAlO₃, 4f levels can lie inside this gap, which may then be narrower by half an eV or more, and neither code has them.", "Nothing tests how far the two crystals would react in time, or whether this interface could be grown. Other faces, endings or oxygen contents can give very different values."], "caution": "Some of these results are doubtful; see the notes after them.", "substrate": {"formula": "Bi2GeTe4", "space_group": "R-3m", "lattice_lengths_A": [4.333, 4.333, 42.277], "face": "(0001)", "cells_in_the_ending": 1, "outer_planes_before_relaxing": "Te, Bi at 1.7 Å", "on_the_relaxed_bare_face": "each element's outermost atom lies at a depth of 0.0 Å for Te, 1.7 Å for Bi and 5.5 Å for Ge", "hse06_gap_eV": 0.11, "r2scan_rvv10_gap_without_spin_orbit_coupling_eV": 0.88, "spin_orbit_coupling_included": true, "bare_ionisation_energy_eV": 5.12, "bare_electron_affinity_eV": 5.01}, "film": {"formula": "NdAlO3", "space_group": "R-3c", "lattice_lengths_A": [5.316, 5.316, 12.875], "face": "(01-12)", "cells_in_the_ending": 1, "outer_planes_before_relaxing": "NdO, Al₂O₂ at 1.8 Å, O₂ at 2.0 Å (the cut goes through a plane of Nd₂O₂, and leaves it partly filled, with NdO)", "on_the_relaxed_bare_face": "each element's outermost atom lies at a depth of 0.0 Å for O, 0.3 Å for Nd and 1.8 Å for Al", "note": "The lattice lengths are the unstrained crystal's, and the bare levels the strained film's.", "hse06_gap_eV": 5.68, "r2scan_rvv10_gap_without_spin_orbit_coupling_eV": 4.71, "spin_orbit_coupling_included": true, "bare_ionisation_energy_eV": 5.58, "bare_electron_affinity_eV": -0.1}, "fit": "3 cells of NdAlO₃(01-12) on 5 of Bi₂GeTe₄(0001), with [2-201] along [10-10], in 81.3 Å² and 220 atoms; the film is strained by +0.2% and −3.6% in the plane and +1.3% along its normal", "values": {"valence_offset_eV": null, "conduction_offset_eV": null, "work_of_separation_J_per_m2": null, "shortest_distance_across_A": 2.04, "interface_dipole_eV": null, "alignment": null}, "standard_errors": {}, "definitions": {"valence_offset_eV": "The film's valence edge less the substrate's.", "conduction_offset_eV": "The film's conduction edge less the substrate's.", "work_of_separation_J_per_m2": "The energy to part the interface into two relaxed slabs, with the film still strained.", "shortest_distance_across_A": "The shortest distance between an atom of the substrate and one of the film.", "interface_dipole_eV": "How far joining raises the film's levels against the substrate's, from where a common vacuum level puts them."}, "search": ["Bi₂GeTe₄ ends, before relaxing and in one cell of its face, in Te, Bi at 1.7 Å", "NdAlO₃ ends, before relaxing and in one cell of its face, in NdO, Al₂O₂ at 1.8 Å, O₂ at 2.0 Å (the cut goes through a plane of Nd₂O₂, and leaves it partly filled, with NdO)", "the potential has no spin, and was given La in place of Nd"], "other_endings": [], "bonding": "shortest distance across 2.04 Å (O–Te, the film's atom first); contacts within 1.17 times their covalent radii and 0.7 Å of both atoms' shortest: O–Te 1.2 per nm² at 2.04 Å, Nd–Te 4.9 per nm² at 3.28–3.61 Å", "structure": {"cell_A": [[0.0, 7.504, 0.0], [-10.831, -3.752, 0.0], [0.0, 0.0, 60.48]], "symbols": "Te Bi Te Ge Te Bi Te Te Bi Te Ge Te Bi Te Te Bi Te Ge Te Bi Te Te Bi Te Ge Te Bi Te Te Bi Te Ge Te Bi Te Te Bi Te Ge Te Bi Te Te Bi Te Ge Te Bi Te Te Bi Te Ge Te Bi Te Te Bi Te Ge Te Bi Te Te Bi Te Ge Te Bi Te Nd O O O Al Al O O Nd Nd O O O O Al Al O O Nd Nd O O O O Al Al O O Nd Nd O O O O Al Al O O Nd Nd O O O O Al Al O O Nd O Nd O O O Al Al O O Nd Nd O O O O Al Al O O Nd Nd O O O O Al Al O O Nd Nd O O O O Al Al O O Nd Nd O O O O Al Al O O Nd O Nd O O O Al Al O O Nd Nd O O O O Al Al O O Nd Nd O O O O Al Al O O Nd Nd O O O O Al Al O O Nd Nd O O O O Al Al O O Nd O", "substrate_atoms": 70, "positions_from_the_learned_potential_A": [[-6.5, 1.25, 6.81], [-10.83, 3.75, 8.55], [-8.66, 2.5, 10.66], [-6.5, 1.25, 12.3], [-10.83, 3.75, 13.94], [-8.67, 2.5, 16.03], [-6.5, 1.25, 17.78], [-6.5, 3.75, 20.9], [-8.67, 2.5, 22.65], [-6.5, 1.25, 24.74], [-8.67, -0.0, 26.39], [-8.58, 2.47, 28.06], [-6.5, 1.23, 30.07], [-8.75, 0.0, 31.76], [-2.16, 1.25, 6.81], [-6.49, 3.75, 8.55], [-4.33, 2.5, 10.66], [-2.17, 1.25, 12.3], [-6.5, 3.75, 13.94], [-4.33, 2.5, 16.03], [-2.17, 1.25, 17.78], [-2.17, 3.75, 20.9], [-4.33, 2.5, 22.65], [-2.17, 1.25, 24.74], [-4.33, -0.0, 26.39], [-4.31, 2.51, 28.12], [-2.05, 1.11, 30.17], [-4.26, -0.05, 31.95], [-4.33, 5.0, 6.81], [-8.66, 0.0, 8.55], [-6.5, -1.25, 10.66], [-4.33, 5.0, 12.3], [-8.67, -0.0, 13.94], [-6.5, -1.25, 16.03], [-4.33, 5.0, 17.78], [-4.33, -0.0, 20.9], [-6.5, -1.25, 22.65], [-4.33, 5.0, 24.74], [-6.5, 3.75, 26.39], [-6.46, -1.21, 28.04], [-4.39, 4.95, 30.1], [-6.62, 3.77, 31.89], [-8.66, -2.5, 6.81], [-2.16, 3.75, 8.55], [-10.83, -1.25, 10.66], [-8.67, -2.5, 12.3], [-2.17, 3.75, 13.94], [-10.83, -1.25, 16.03], [-8.67, -2.5, 17.78], [-8.67, -0.0, 20.9], [-10.83, -1.25, 22.65], [-8.67, -2.5, 24.74], [0.0, 0.0, 26.39], [-0.02, 2.58, 28.07], [-8.88, -2.58, 30.14], [-0.01, 7.47, 32.23], [-10.83, 1.25, 6.81], [-4.33, 0.0, 8.55], [-2.16, 6.26, 10.66], [-10.83, 1.25, 12.3], [-4.33, -0.0, 13.94], [-2.17, 6.25, 16.03], [-10.83, 1.25, 17.78], [-0.0, 7.5, 20.9], [-2.17, 6.25, 22.65], [-10.83, 1.25, 24.74], [-2.17, 3.75, 26.39], [-2.25, 6.25, 28.05], [-0.0, 5.04, 30.09], [-2.12, 3.7, 31.74], [-2.02, 5.2, 53.4], [-3.48, 3.67, 53.67], [-9.19, -0.39, 51.91], [-0.15, 5.27, 51.81], [-3.74, 3.41, 51.86], [-0.08, 3.47, 51.5], [-1.88, 3.51, 51.59], [-0.08, 1.61, 51.57], [-1.88, 1.61, 49.83], [-1.92, 5.3, 49.74], [-10.8, -0.17, 49.7], [-0.24, 7.08, 49.79], [-1.92, 3.37, 47.99], [-0.04, 1.58, 47.99], [-0.11, 3.45, 47.83], [-3.72, 3.45, 47.83], [-9.13, -0.21, 47.66], [-0.18, 5.32, 47.64], [-1.93, 5.36, 45.92], [-1.94, 1.57, 45.94], [-3.6, 3.65, 45.93], [-0.26, 3.27, 45.93], [-9.18, -0.37, 44.2], [-0.07, 5.36, 44.22], [-3.75, 3.48, 44.03], [-0.14, 3.48, 44.03], [-1.94, 3.57, 43.87], [-0.21, 1.59, 43.84], [-1.95, 1.63, 42.13], [-1.97, 5.35, 42.14], [-0.02, 3.68, 42.13], [-0.29, 7.05, 42.14], [-1.98, 3.41, 40.4], [-0.1, 1.64, 40.43], [-0.17, 3.51, 40.24], [-3.78, 3.5, 40.21], [-9.2, -0.16, 40.07], [-0.25, 5.37, 40.07], [-1.97, 5.41, 38.3], [-1.99, 1.59, 38.23], [-3.66, 3.62, 38.3], [-0.31, 3.36, 38.34], [-9.22, -0.3, 36.49], [-0.2, 5.35, 36.47], [-0.18, 7.27, 36.1], [-0.2, 3.47, 36.53], [-1.96, 3.59, 36.24], [-0.14, 1.68, 36.16], [-8.98, -1.94, 34.58], [-7.48, -0.38, 34.46], [-9.24, -2.31, 53.4], [-10.71, 3.67, 53.67], [-5.58, 3.36, 51.91], [-7.37, -2.23, 51.81], [-0.13, 7.16, 51.86], [-7.3, 3.47, 51.5], [-9.1, 3.51, 51.59], [-7.3, 1.61, 51.57], [-9.1, 1.61, 49.83], [-9.14, -2.2, 49.74], [-7.19, 3.58, 49.7], [-7.47, -0.43, 49.79], [-9.14, 3.37, 47.99], [-7.26, 1.58, 47.99], [-7.33, 3.45, 47.83], [-0.11, 7.2, 47.83], [-5.52, 3.54, 47.66], [-7.4, -2.19, 47.64], [-9.15, -2.15, 45.92], [-9.16, 1.57, 45.94], [-10.82, 3.65, 45.93], [-7.48, 3.27, 45.93], [-5.57, 3.38, 44.2], [-7.3, -2.14, 44.22], [-0.14, 7.23, 44.03], [-7.36, 3.48, 44.03], [-9.16, 3.57, 43.87], [-7.43, 1.59, 43.84], [-9.17, 1.63, 42.13], [-9.19, -2.16, 42.14], [-7.24, 3.68, 42.13], [-7.51, -0.45, 42.14], [-9.2, 3.41, 40.4], [-7.32, 1.64, 40.43], [-7.4, 3.51, 40.24], [-0.16, 7.25, 40.21], [-5.59, 3.59, 40.07], [-7.47, -2.13, 40.09], [-9.21, -2.1, 38.29], [-9.25, 1.6, 38.21], [-0.03, 7.38, 38.27], [-7.58, 3.39, 38.36], [-5.64, 3.45, 36.54], [-7.41, -2.15, 36.53], [-7.35, -0.19, 36.27], [-7.45, 3.49, 36.56], [-9.16, 3.6, 36.07], [-7.37, 1.69, 36.31], [-5.52, 1.74, 34.62], [-3.98, 3.37, 34.48], [-5.63, 1.45, 53.4], [-7.1, -0.08, 53.67], [-1.96, -0.39, 51.91], [-3.76, 1.52, 51.81], [-7.35, -0.35, 51.86], [-3.69, -0.28, 51.5], [-5.49, -0.25, 51.59], [-3.69, 5.36, 51.57], [-5.49, 5.36, 49.83], [-5.53, 1.55, 49.74], [-3.58, -0.17, 49.7], [-3.85, 3.33, 49.79], [-5.53, -0.38, 47.99], [-3.65, 5.33, 47.99], [-3.72, -0.3, 47.83], [-7.33, -0.3, 47.83], [-1.91, -0.21, 47.66], [-3.79, 1.56, 47.64], [-5.54, 1.61, 45.92], [-5.55, 5.32, 45.94], [-7.21, -0.1, 45.93], [-3.87, -0.48, 45.93], [-1.96, -0.37, 44.2], [-3.69, 1.61, 44.22], [-7.36, -0.27, 44.03], [-3.75, -0.27, 44.03], [-5.55, -0.18, 43.87], [-3.82, 5.34, 43.84], [-5.56, 5.39, 42.13], [-5.58, 1.6, 42.14], [-3.63, -0.07, 42.13], [-3.9, 3.3, 42.14], [-5.59, -0.34, 40.4], [-3.71, 5.39, 40.43], [-3.78, -0.24, 40.25], [-7.4, -0.26, 40.21], [-1.96, -0.16, 40.08], [-3.85, 1.62, 40.09], [-5.6, 1.65, 38.33], [-5.62, 5.36, 38.24], [-7.27, -0.14, 38.28], [-3.9, -0.37, 38.38], [-2.02, -0.3, 36.46], [-3.8, 1.6, 36.55], [-3.8, 3.49, 36.31], [-3.81, -0.25, 36.59], [-5.53, -0.13, 36.23], [-3.79, 5.42, 36.34], [-2.17, 5.3, 34.63], [-0.53, 6.93, 34.3]], "relaxed_positions_A": [[-6.5, 1.25, 6.81], [-10.83, 3.75, 8.55], [-8.66, 2.5, 10.66], [-6.5, 1.25, 12.3], [-10.83, 3.75, 13.94], [-8.67, 2.5, 16.03], [-6.5, 1.25, 17.78], [-6.5, 3.75, 20.9], [-8.67, 2.5, 22.65], [-6.5, 1.25, 24.74], [-8.67, 0.0, 26.39], [-8.6, 2.53, 28.03], [-6.5, 1.24, 30.12], [-8.75, 0.03, 31.85], [-2.16, 1.25, 6.81], [-6.49, 3.75, 8.55], [-4.33, 2.5, 10.66], [-2.17, 1.25, 12.3], [-6.5, 3.75, 13.94], [-4.33, 2.5, 16.03], [-2.17, 1.25, 17.78], [-2.17, 3.75, 20.9], [-4.33, 2.5, 22.65], [-2.17, 1.25, 24.74], [-4.33, 0.0, 26.39], [-4.35, 2.52, 28.08], [-1.94, 1.12, 30.16], [-4.25, -0.02, 31.92], [-4.33, 5.0, 6.81], [-8.66, 0.0, 8.55], [-6.5, -1.25, 10.66], [-4.33, 5.0, 12.3], [-8.67, 0.0, 13.94], [-6.5, -1.25, 16.03], [-4.33, 5.0, 17.78], [-4.33, 0.0, 20.9], [-6.5, -1.25, 22.65], [-4.33, 5.0, 24.74], [-6.5, 3.75, 26.39], [-6.46, -1.2, 28.03], [-4.41, 4.95, 30.12], [-6.63, 3.77, 31.92], [-8.66, -2.5, 6.81], [-2.16, 3.75, 8.55], [-10.83, -1.25, 10.66], [-8.67, -2.5, 12.3], [-2.17, 3.75, 13.94], [-10.83, -1.25, 16.03], [-8.67, -2.5, 17.78], [-8.67, 0.0, 20.9], [-10.83, -1.25, 22.65], [-8.67, -2.5, 24.74], [0.0, 0.0, 26.39], [0.0, 2.57, 28.03], [-8.92, -2.55, 30.15], [-0.08, 7.42, 32.36], [-10.83, 1.25, 6.81], [-4.33, 0.0, 8.55], [-2.16, 6.26, 10.66], [-10.83, 1.25, 12.3], [-4.33, 0.0, 13.94], [-2.17, 6.25, 16.03], [-10.83, 1.25, 17.78], [0.0, 7.5, 20.9], [-2.17, 6.25, 22.65], [-10.83, 1.25, 24.74], [-2.17, 3.75, 26.39], [-2.23, 6.27, 28.03], [0.05, 5.08, 30.13], [-2.1, 3.72, 31.73], [-2.02, 5.15, 53.28], [-3.49, 3.62, 53.55], [-9.19, -0.44, 51.79], [-0.15, 5.23, 51.69], [-3.74, 3.36, 51.74], [-0.08, 3.43, 51.38], [-1.88, 3.46, 51.46], [-0.08, 1.56, 51.45], [-1.88, 1.56, 49.71], [-1.92, 5.26, 49.62], [-10.8, -0.22, 49.58], [-0.25, 7.03, 49.67], [-1.92, 3.32, 47.87], [-0.04, 1.53, 47.87], [-0.12, 3.4, 47.71], [-3.73, 3.4, 47.71], [-9.13, -0.26, 47.54], [-0.18, 5.27, 47.52], [-1.93, 5.31, 45.8], [-1.94, 1.52, 45.82], [-3.61, 3.61, 45.81], [-0.26, 3.23, 45.81], [-9.18, -0.42, 44.08], [-0.08, 5.32, 44.1], [-3.75, 3.43, 43.91], [-0.14, 3.43, 43.91], [-1.94, 3.52, 43.75], [-0.21, 1.54, 43.72], [-1.96, 1.59, 42.01], [-1.97, 5.3, 42.02], [-0.02, 3.63, 42.01], [-0.29, 7.01, 42.02], [-1.98, 3.37, 40.28], [-0.1, 1.59, 40.31], [-0.18, 3.46, 40.13], [-3.79, 3.46, 40.1], [-9.2, -0.18, 39.91], [-0.27, 5.34, 39.91], [-1.99, 5.37, 38.21], [-2.01, 1.56, 38.16], [-3.64, 3.61, 38.2], [-0.33, 3.26, 38.25], [-9.22, -0.33, 36.44], [-0.2, 5.31, 36.45], [-0.18, 7.22, 36.09], [-0.2, 3.44, 36.46], [-1.96, 3.56, 36.19], [-0.14, 1.66, 36.0], [-9.01, -1.96, 34.62], [-7.46, -0.38, 34.4], [-9.24, -2.35, 53.28], [-10.71, 3.62, 53.55], [-5.58, 3.31, 51.79], [-7.37, -2.28, 51.69], [-0.13, 7.11, 51.74], [-7.3, 3.43, 51.38], [-9.1, 3.46, 51.46], [-7.31, 1.56, 51.45], [-9.1, 1.56, 49.71], [-9.14, -2.25, 49.62], [-7.19, 3.53, 49.58], [-7.47, -0.47, 49.67], [-9.15, 3.32, 47.87], [-7.26, 1.53, 47.87], [-7.34, 3.4, 47.71], [-0.12, 7.15, 47.71], [-5.52, 3.49, 47.54], [-7.4, -2.24, 47.52], [-9.15, -2.19, 45.8], [-9.16, 1.52, 45.82], [-10.83, 3.61, 45.81], [-7.48, 3.23, 45.81], [-5.57, 3.34, 44.08], [-7.3, -2.19, 44.1], [-0.14, 7.18, 43.91], [-7.36, 3.43, 43.91], [-9.16, 3.52, 43.75], [-7.43, 1.54, 43.72], [-9.18, 1.59, 42.01], [-9.19, -2.2, 42.02], [-7.24, 3.63, 42.01], [-7.51, -0.5, 42.02], [-9.21, 3.37, 40.28], [-7.33, 1.59, 40.31], [-7.41, 3.47, 40.13], [-0.17, 7.21, 40.1], [-5.6, 3.57, 39.91], [-7.5, -2.16, 39.94], [-9.21, -2.12, 38.23], [-9.25, 1.56, 38.14], [-0.0, 7.39, 38.12], [-7.64, 3.32, 38.26], [-5.65, 3.41, 36.51], [-7.42, -2.18, 36.48], [-7.35, -0.21, 36.2], [-7.46, 3.46, 36.49], [-9.15, 3.57, 35.91], [-7.37, 1.66, 36.22], [-5.55, 1.69, 34.66], [-3.97, 3.37, 34.45], [-5.63, 1.4, 53.28], [-7.1, -0.13, 53.55], [-1.97, -0.44, 51.79], [-3.76, 1.47, 51.69], [-7.35, -0.39, 51.74], [-3.69, -0.33, 51.38], [-5.49, -0.29, 51.46], [-3.7, 5.31, 51.45], [-5.49, 5.31, 49.71], [-5.53, 1.5, 49.62], [-3.58, -0.22, 49.58], [-3.86, 3.28, 49.67], [-5.53, -0.43, 47.87], [-3.65, 5.28, 47.87], [-3.73, -0.35, 47.71], [-7.34, -0.35, 47.71], [-1.91, -0.26, 47.54], [-3.79, 1.52, 47.52], [-5.54, 1.56, 45.8], [-5.55, 5.27, 45.82], [-7.22, -0.15, 45.81], [-3.87, -0.53, 45.81], [-1.96, -0.42, 44.08], [-3.69, 1.56, 44.1], [-7.36, -0.32, 43.91], [-3.75, -0.32, 43.91], [-5.55, -0.23, 43.75], [-3.82, 5.3, 43.72], [-5.57, 5.34, 42.01], [-5.58, 1.55, 42.02], [-3.63, -0.12, 42.01], [-3.9, 3.25, 42.02], [-5.6, -0.39, 40.28], [-3.71, 5.34, 40.31], [-3.78, -0.28, 40.14], [-7.4, -0.29, 40.11], [-1.97, -0.18, 39.92], [-3.88, 1.59, 39.95], [-5.62, 1.62, 38.25], [-5.62, 5.33, 38.15], [-7.24, -0.14, 38.18], [-3.94, -0.44, 38.29], [-2.02, -0.35, 36.4], [-3.8, 1.58, 36.52], [-3.82, 3.45, 36.28], [-3.81, -0.28, 36.53], [-5.52, -0.14, 36.15], [-3.82, 5.4, 36.28], [-2.25, 5.2, 34.65], [-0.56, 6.81, 34.25]], "largest_force_eV_per_A": 0.054}, "notes_on_the_results": {"warnings": ["Spin–orbit coupling may close or invert Bi₂GeTe₄'s gap, so its edges may be out by a few tenths of an eV.", "Alone, the slab of NdAlO₃ has states deep in its gap, as a face that isn't fully reconstructed does. Its bare levels, the dipole and the work may therefore be far from a real surface's, and so may the line-up where the crystals hardly bond.", "The comparison with measurements had no search of the whole zone, and took every spin–orbit shift from r²SCAN, so it doesn't test how the edges of Bi₂GeTe₄ are found here."], "why_null": "Values of valence_offset_eV, conduction_offset_eV, work_of_separation_J_per_m2, interface_dipole_eV and alignment that aren't known to be sound are left out."}, "run_times": ["structure search with the learned potential PET-MAD and D3 (220 atoms): 530 s on 16 vCPUs (AMD EPYC).", "r²SCAN+rVV10 potentials and edges of a bulk crystal in our DFT code, 2 runs (7 to 10 atoms): 5 to 7 s each on 16 vCPUs (AMD EPYC).", "HSE06 band edges of a bulk crystal in our DFT code (7 atoms): 14 s on 16 vCPUs (AMD EPYC).", "HSE06 band edges of a bulk crystal in our DFT code (10 atoms): 22 s on 16 vCPUs (AMD EPYC).", "r²SCAN+rVV10 relaxation of a slab in our DFT code, 3 runs (70 to 220 atoms): 85 to 1,703 s each on 16 vCPUs (Intel Xeon).", "r²SCAN+rVV10 single point of a slab in our DFT code, 3 runs (70 to 220 atoms): 102 to 646 s each on 16 vCPUs (Intel Xeon).", "HSE06 band edges of Bi₂GeTe₄, at listed points and over the zone, in our DFT code (7 atoms): 21 s on 16 vCPUs (Intel Xeon).", "HSE06 band edges of Bi₂GeTe₄ over the zone, without and with spin–orbit coupling, each started from r²SCAN, in our DFT code (7 atoms): 93 s on 16 vCPUs (Intel Xeon).", "HSE06 band edges of NdAlO₃, at listed points and over the zone, in our DFT code (10 atoms): 15 s on 16 vCPUs (AMD EPYC)."]}